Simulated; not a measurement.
{"formula": "Fr2KTlCl6", "space_group": "Fm-3m", "property": "orbital make-up of the electronic states", "method": {"name": "r²SCAN+rVV10, with Löwdin's projections of the states", "program": "our DFT code", "known_error": "In our tests on 61 crystals, our DFT code and VASP agreed within 0.05 eV on a centre and 1 point on a share nine times in ten, but another choice of orbitals often changes a share by 10 to 60% of itself, and typically moves a centre by 0.1 eV, or by 0.3 for an early metal's d and 0.7 for a metal's p."}, "notes": ["Our DFT code projects the states on free atoms' orbitals, made orthogonal by Löwdin's method, and our own script averages over energy, so counts and shares are approximate.", "A shell's centre is the mean energy of the middle 80% of its filled states, over all its element's atoms, and its marks are the means around their 10% and 90% points. Its count includes its share of the bonds, so a formally empty shell has one too.", "Energies are from the valence-band top, and states are counted down to −17 eV. A shell may have gaps between its marks, so its centre is a mean and needn't be a level. Weight in a distant band can pull a mark far out, and the centre too.", "The shares of the highest filled and the lowest empty state are means over any states that are degenerate with them. Those within 0.3 eV can differ, since a flatter band nearby can outweigh that state.", "The rest of the states lies in shells that aren't named, such as most elements' outer s, or in no orbital, as between the atoms. Most metals' empty p shells aren't projected on, so their neighbours' counts and shares take in part of that weight.", "These states are calculated without spin–orbit coupling, which would split Tl 6p.", "The remaining notes are on the crystal's structure and ground state.", "Nearly all the compounds of Fr from which the hull is built are copies of like elements' compounds, so a missing competing phase is likelier than usual.", "The gap of a halide in r²SCAN+rVV10 is typically 25 to 35% too narrow, by our tests."], "values": {"filled_shells": {"K 3p": {"electrons_per_atom": 6.0, "centre_eV": -10.9, "lower_mark_eV": -11.0, "upper_mark_eV": -10.9}, "Tl 6s": {"electrons_per_atom": 1.0, "centre_eV": -5.54, "lower_mark_eV": -13.2, "upper_mark_eV": -4.7}, "Tl 6p": {"electrons_per_atom": 1.4, "centre_eV": null, "lower_mark_eV": null, "upper_mark_eV": -2.0}, "Cl 3p": {"electrons_per_atom": 5.6, "centre_eV": -0.76, "lower_mark_eV": -2.5, "upper_mark_eV": -0.1}}, "shares_within_0.3_eV_of_the_valence_band_top_percent": {"Cl 3p": 98, "the rest": 2}, "shares_within_0.3_eV_of_the_conduction_band_bottom_percent": {"Tl 6s": 43, "Cl 3p": 41, "the rest": 15}, "shares_of_the_highest_filled_state_percent": {"Cl 3p": 100}, "shares_of_the_lowest_empty_state_percent": {"Tl 6s": 43, "Cl 3p": 37, "the rest": 21}}, "structure": {"cell": {"a": 11.021}, "sites": [["Fr", "8c", 0.25, 0.25, 0.25], ["K", "4a", 0, 0, 0], ["Tl", "4b", 0.5, 0.5, 0.5], ["Cl", "24e", 0.2657, 0, 0]], "relaxed_in": "r²SCAN+rVV10", "starting_structure": "a guess, made by putting other elements into another crystal's structure, with its cell estimated from like compounds, by learned potentials and a fit to DFT's volumes"}, "ground_state": {"method": "r²SCAN+rVV10", "program": "our DFT code", "energy_above_hull_meV_per_atom": 2, "magnetic_order": "none"}, "notes_on_the_results": {"notes": ["Part of Tl 6p lies far down, among the s bands, which pull its lower mark down to −13.3 eV, and can pull its centre too, which comes out at −6.55 eV, so neither is given as a value.", "The highest energy at which K 3p holds most of the states is −10.87 eV, and the next band begins 1.15 eV above that."]}, "run_times": {"this_property": ["Our DFT code, r²SCAN+rVV10 single point with density of states (10 atoms, 4×4×4 k-mesh, 9×9×9 k-mesh for the density of states): 25 s on 16 vCPUs (Intel Xeon)."]}}